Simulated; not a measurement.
{"formula": "PtSc7Br12", "space_group": "R-3", "property": "orbital make-up of the electronic states", "method": {"name": "r²SCAN+rVV10, with Löwdin's projections of the states", "program": "our DFT code", "known_error": "In our tests on 61 crystals, our DFT code and VASP agreed within 0.05 eV on a centre and 1 point on a share nine times in ten, but another choice of orbitals often changes a share by 10 to 60% of itself, and typically moves a centre by 0.1 eV, or by 0.3 for an early metal's d and 0.7 for a metal's p."}, "notes": ["Our DFT code projects the states on free atoms' orbitals, made orthogonal by Löwdin's method, and our own script averages over energy, so counts and shares are approximate.", "A shell's centre is the mean energy of the middle 80% of its filled states, over all its element's atoms, and its marks are the means around their 10% and 90% points. Its count includes its share of the bonds, so a formally empty shell has one too.", "Energies are from the valence-band top, and states are counted down to −12 eV, or −17 for Sc 3d and Br 4p. A shell may have gaps between its marks, so its centre is a mean and needn't be a level. Weight in a distant band can pull a mark far out, and the centre too.", "The shares of the highest filled and the lowest empty state are means over any states that are degenerate with them. Those within 0.3 eV can differ, since a flatter band nearby can outweigh that state.", "The rest of the states lies in shells that aren't named, such as most elements' outer s, or in no orbital, as between the atoms. Most metals' empty p shells aren't projected on, so their neighbours' counts and shares take in part of that weight.", "The d shell of Sc is wide enough to take in part of the neighbours' states, so its weight in the filled states can be too high.", "These states are calculated without spin–orbit coupling, which would split Br 4p and Pt 5d.", "The remaining notes are on the crystal's structure and ground state.", "Without a U, the gap in r²SCAN+rVV10 of a compound with moments on an open d shell can be several times too narrow.", "r²SCAN+rVV10 can choose the wrong magnetic order, or give one to a crystal that really has none."], "caution": "The crystal's structure or ground state is in some doubt; see the notes after the results.", "values": {"filled_shells": {"Pt 5d": {"electrons_per_atom": 8.7, "centre_eV": -4.4, "lower_mark_eV": -5.2, "upper_mark_eV": -4.0}, "Sc 3d": {"electrons_per_atom": 1.7, "centre_eV": -2.98, "lower_mark_eV": -6.0, "upper_mark_eV": -0.3}, "Br 4p": {"electrons_per_atom": 5.4, "centre_eV": -5.23, "lower_mark_eV": -6.5, "upper_mark_eV": -4.0}}, "shares_within_0.3_eV_of_the_valence_band_top_percent": {"Sc 3d": 87, "Br 4p": 8, "Pt 5d": 1, "the rest": 4}, "shares_within_0.3_eV_of_the_conduction_band_bottom_percent": {"Sc 3d": 88, "Br 4p": 6, "Pt 5d": 2, "the rest": 5}, "shares_of_the_highest_filled_state_percent": {"Sc 3d": 85, "Br 4p": 8, "the rest": 7}, "shares_of_the_lowest_empty_state_percent": {"Sc 3d": 87, "Br 4p": 5, "Pt 5d": 3, "the rest": 5}, "other_spins_edge_below_the_valence_band_top_eV": 0.32, "other_spins_edge_above_the_conduction_band_bottom_eV": 0.09, "top_and_bottom_have_opposite_spins": false}, "structure": {"cell": {"a": 13.921, "c": 9.49}, "sites": [["Pt", "3a", 0, 0, 0], ["Sc", "3b", 0, 0, 0.5], ["Sc", "18f", 0.0468, 0.1669, 0.8459], ["Br", "18f", 0.0216, 0.5862, 0.6604], ["Br", "18f", 0.0515, 0.1809, 0.3377]], "relaxed_in": "r²SCAN+rVV10", "starting_structure": "a guess, made by putting other elements into another crystal's structure, and relaxing or resizing it with learned potentials"}, "ground_state": {"method": "r²SCAN+rVV10", "program": "our DFT code", "energy_above_hull_meV_per_atom": 0, "magnetic_order": "ferromagnetic", "kind_of_order_is_decided_in_this_method": false}, "notes_on_the_results": {"notes": ["The remaining notes are on the crystal's structure and ground state.", "The magnetic order is undecided, since the lowest states are too close to rank with confidence. The spins lie 8.6 Å or more apart and hardly couple, so they would be paramagnetic at all but the lowest temperatures."]}, "run_times": {"this_property": ["Our DFT code, r²SCAN+rVV10 single point with density of states (20 atoms, 4×4×4 k-mesh, 8×8×8 k-mesh for the density of states, spin-polarised): 91 s on 16 vCPUs (Intel Xeon)."]}}